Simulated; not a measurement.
{"material": "Fd-3m SrPd₂(100) on P4/nmm SnO(001)", "family": "metals on semiconductors and insulators", "design": {"substrate": "SnO", "film": "SrPd2", "fit": 1}, "method": "One abrupt interface between two stoichiometric slabs in vacuum, at 0 K, with the film strained to the substrate. Indices are on the axes of each space group's standard setting. Each crystal was relaxed beforehand in r²SCAN+rVV10 in VASP. The learned potential PET-MAD ranked its faces and endings, and with D3 chose the arrangement, and but for magnetic metals and some other magnets set the film's thinning and inner displacements and each slab's far face, which DFT holds as they are. r²SCAN+rVV10 in our DFT code (PAW, 480 eV, dipole correction) relaxed up to 6 Å on each side of the interface, and the same atoms of each slab alone, for up to three pairs of endings. The values are those of the pair with the highest work of separation less the cost of its two cuts, which is the potential's less what the bare slabs gain in DFT. Band edges are those of the unstrained bulk crystals in HSE06, plus any spin–orbit shift from r²SCAN in VASP, lined up by the atoms' potentials in each slab's middle, and followed to the interface along any field there.", "check_against_measurements": {"summary": "The barriers were compared with published measurements on 249 pairs, whatever face was measured and with a pair's two barriers related by its measured gap, and were 0.45 eV off for electrons and 0.53 for holes (root mean square), with the largest misses on wide gaps. Their differences between two substrates under one metal beat predicting none, though for electrons only narrowly without the gaps of over 5 eV, but those between two metals on one substrate didn't: they were 0.44 eV off against 0.38, though 70% of those measured at 0.2 eV or more had the right sign. The works were compared with those of 62 pairs, mostly from liquid drops on ceramics or glass and then raised by 28% (the median by which the solid metals' calculated surface energies exceed their liquids' measured surface tensions), and were 0.76 J/m² too high on average, most of all on nitrides, SiC and diamond, and their differences were worse than predicting none (1.04 against 0.54 J/m²). The dipole is unchecked. Where two metals' barriers were calculated to differ by 0.65 eV or more, the measured difference was typically a third of that, so a ranking of metals is the calculation's, and may not hold in real contacts. The 25 electron barriers that were calculated at 0.6 eV or less, with 1.5 eV or more for holes, were 0.5 eV too low on average. About a fifth of the library was added after this comparison: most of its magnets, ordered alloys and semimetals, every crystal of over 24 atoms, and those with Pr, Nd or a noble gas. Eleven electron barriers with those metals, seven of them Cr's, were then 0.77 eV off, or 0.43 without Cr on BN, which was 2.2 eV too low. Three more were stopped unfinished.", "properties": {"electron barrier": {"bar": "missed, with an error in a change of substrate of 0.63 eV, against a bar of 0.40 and 1.31 for predicting no change", "least_change_taken_as_resolved": "0.65 eV"}, "hole barrier": {"bar": "missed, with an error in a change of substrate of 0.80 eV, against a bar of 0.40 and 1.71 for predicting no change", "least_change_taken_as_resolved": "0.8 eV"}}, "failed": {"a barrier's change between two metals on one substrate": "an error of 0.44 eV, against a bar of 0.40 and 0.38 for predicting no change", "work of separation": "an error in a change of 1.04 J/m², against a bar of 0.45 and 0.54 for predicting no change"}}, "known_limit": "Against measurements of liquid metals on crystals with a gap, this method's works of separation did worse than predicting no change. They are those of ideal, clean faces, and can be many times the measured ones, above all on diamond, SiC and nitrides.", "warnings": ["Nothing tests how far the two crystals would react in time, or whether this interface could be grown. Other faces, endings or oxygen contents can give very different values."], "caution": "Some of these results are doubtful; see the notes after them.", "substrate": {"formula": "SnO", "space_group": "P4/nmm", "lattice_lengths_A": [3.797, 3.797, 4.771], "face": "(001)", "cells_in_the_ending": 1, "outer_planes_before_relaxing": "Sn, O₂ at 1.2 Å, Sn at 2.3 Å", "on_the_relaxed_bare_face": "each element's outermost atom lies at a depth of 0.0 Å for Sn and 1.2 Å for O", "hse06_gap_eV": 0.24, "r2scan_rvv10_gap_without_spin_orbit_coupling_eV": -0.01, "spin_orbit_coupling_included": true, "bare_ionisation_energy_eV": 4.37, "bare_electron_affinity_eV": 4.13}, "film": {"formula": "SrPd2", "space_group": "Fd-3m", "lattice_lengths_A": [7.834, 7.834, 7.834], "face": "(100)", "cells_in_the_ending": 1, "outer_planes_before_relaxing": "Pd₂, Sr at 1.0 Å, Pd₂ at 2.0 Å, Sr at 2.9 Å", "on_the_relaxed_bare_face": "each element's outermost atom lies at a depth of 0.0 Å for Pd and 0.3 Å for Sr", "note": "The lattice lengths are the unstrained crystal's, and the bare levels the strained film's.", "bare_work_function_eV": 3.84}, "fit": "1 cell of SrPd₂(100) on 2 of SnO(001), with [01-1] along [110], in 28.8 Å² and 58 atoms; the film is strained by −3.0% and −3.0% in the plane and +4.0% along its normal", "values": {"electron_barrier_eV": -0.27, "hole_barrier_eV": 0.51, "work_of_separation_J_per_m2": 1.49, "shortest_distance_across_A": 2.64, "interface_dipole_eV": -0.03}, "standard_errors": {"electron_barrier_eV": 0.27, "hole_barrier_eV": 0.27, "interface_dipole_eV": 0.27}, "definitions": {"electron_barrier_eV": "The substrate's conduction edge less the Fermi level.", "hole_barrier_eV": "The Fermi level less the substrate's valence edge.", "work_of_separation_J_per_m2": "The energy to part the interface into two relaxed slabs, with the film still strained.", "shortest_distance_across_A": "The shortest distance between an atom of the substrate and one of the film.", "interface_dipole_eV": "How far joining raises the film's levels against the substrate's, from where a common vacuum level puts them.", "standard_errors": "Rough allowances for tied endings, a field in a slab, charge in r²SCAN's bands or a semimetal's gap on the k-mesh. They aren't statistical, and leave out the method's own error."}, "search": ["the learned potential PET-MAD, with D3's dispersion, relaxed 30 placings of 3 pairs of endings, and has a work of separation of 1.58 J/m² for this one", "SnO ends, before relaxing and in one cell of its face, in Sn, O₂ at 1.2 Å, Sn at 2.3 Å", "SrPd₂ ends, before relaxing and in one cell of its face, in Pd₂, Sr at 1.0 Å, Pd₂ at 2.0 Å, Sr at 2.9 Å"], "other_endings": ["in the same DFT with SrPd₂ ending in Pd, Sr at 1.0 Å, Pd₂ at 2.0 Å, Sr at 2.9 Å (the cut goes through a plane of Pd₂, and leaves it partly filled, with Pd), which ranks 0.54 J/m² behind: electron barrier −0.34 eV, hole barrier 0.59 eV, dipole −0.74 eV and work of separation 1.07 J/m², with a bare work function of 3.04 eV for SrPd₂ and Pd–Sn nearest across (its joined cell's furthest atom, of Sr, moved 0.27 Å; less sure, for charge in r²SCAN's own bands and a negative barrier)", "in the same DFT with SrPd₂ ending in Sr, Pd₂ at 1.0 Å, Sr at 2.0 Å, Pd₂ at 2.9 Å, which ranks 0.93 J/m² behind: electron barrier −0.28 eV, hole barrier 0.52 eV, dipole −1.43 eV and work of separation 0.56 J/m², with a bare work function of 2.42 eV for SrPd₂ and Pd–Sn nearest across (its joined cell's furthest atom, of Sr, moved 0.25 Å; less sure, for charge in r²SCAN's own bands and a negative barrier)"], "bonding": "shortest distance across 2.64 Å (Pd–Sn, the film's atom first); contacts within 1.17 times their covalent radii and 0.7 Å of both atoms' shortest: Pd–Sn 13.9 per nm² at 2.64–2.96 Å", "structure": {"cell_A": [[3.797, 3.797, 0.0], [-3.797, 3.797, 0.0], [0.0, 0.0, 48.0]], "symbols": "Sn O O Sn Sn O O Sn Sn O O Sn Sn O O Sn Sn O O Sn Sn O O Sn Sn O O Sn Sn O O Sn Sn O O Sn Sn O O Sn Sr Pd Pd Sr Pd Pd Sr Pd Pd Sr Pd Pd Sr Pd Pd Sr Pd Pd", "substrate_atoms": 40, "positions_from_the_learned_potential_A": [[-0.0, 1.9, 6.52], [3.79, 3.8, 7.68], [1.89, 1.9, 7.68], [-1.9, 3.8, 8.84], [0.0, 1.9, 11.43], [0.0, 0.0, 12.58], [1.9, 1.9, 12.58], [-1.9, 3.8, 13.73], [0.0, 1.9, 16.2], [0.0, 0.0, 17.35], [1.9, 1.9, 17.35], [-1.9, 3.8, 18.5], [0.0, 1.9, 20.97], [0.0, 0.0, 22.12], [1.9, 1.9, 22.12], [-1.9, 3.8, 23.27], [-0.05, 1.95, 25.95], [-0.0, 0.0, 27.01], [1.9, 1.9, 27.01], [-1.97, 3.87, 28.14], [-0.0, 5.7, 6.52], [-0.01, 3.8, 7.68], [1.89, 5.7, 7.68], [1.89, 3.8, 8.84], [-0.0, 5.7, 11.43], [0.0, 3.8, 12.58], [-1.9, 1.9, 12.58], [1.9, 3.8, 13.73], [-0.0, 5.7, 16.2], [0.0, 3.8, 17.35], [-1.9, 1.9, 17.35], [1.9, 3.8, 18.5], [-0.0, 5.7, 20.97], [0.0, 3.8, 22.12], [-1.9, 1.9, 22.12], [1.9, 3.8, 23.27], [0.05, 5.64, 25.96], [-0.01, 3.78, 27.23], [-1.89, 1.91, 27.22], [1.99, 3.7, 28.35], [-2.44, 4.34, 41.48], [0.43, 5.27, 40.3], [2.28, 3.41, 40.3], [-0.54, 2.44, 39.22], [-3.39, 3.39, 38.32], [-1.5, 5.28, 38.33], [1.35, 4.34, 37.26], [0.41, 1.49, 36.27], [-1.49, 3.39, 36.27], [-0.55, 6.24, 35.23], [0.4, 3.38, 34.26], [-1.48, 1.49, 34.26], [-2.43, 4.33, 33.19], [0.41, 5.29, 32.28], [2.3, 3.39, 32.28], [-0.54, 2.44, 30.96], [0.35, 7.21, 30.28], [-1.52, 5.34, 30.29]], "relaxed_positions_A": [[-0.0, 1.9, 6.52], [3.79, 3.8, 7.68], [1.89, 1.9, 7.68], [-1.9, 3.8, 8.84], [0.0, 1.9, 11.43], [0.0, 0.0, 12.58], [1.9, 1.9, 12.58], [-1.9, 3.8, 13.73], [0.0, 1.9, 16.2], [0.0, 0.0, 17.35], [1.9, 1.9, 17.35], [-1.9, 3.8, 18.5], [0.0, 1.9, 20.97], [0.0, 0.0, 22.12], [1.9, 1.9, 22.12], [-1.9, 3.8, 23.27], [-0.07, 1.97, 25.84], [-0.03, 0.02, 26.92], [1.87, 1.93, 26.92], [-1.98, 3.88, 28.06], [-0.0, 5.7, 6.52], [-0.01, 3.8, 7.68], [1.89, 5.7, 7.68], [1.89, 3.8, 8.84], [0.0, 5.7, 11.43], [0.0, 3.8, 12.58], [-1.9, 1.9, 12.58], [1.9, 3.8, 13.73], [0.0, 5.7, 16.2], [0.0, 3.8, 17.35], [-1.9, 1.9, 17.35], [1.9, 3.8, 18.5], [0.0, 5.7, 20.97], [0.0, 3.8, 22.12], [-1.9, 1.9, 22.12], [1.9, 3.8, 23.27], [0.02, 5.67, 25.86], [-0.04, 3.81, 27.08], [-1.91, 1.94, 27.08], [1.98, 3.72, 28.27], [-2.41, 4.31, 41.45], [0.45, 5.24, 40.27], [2.31, 3.39, 40.27], [-0.52, 2.41, 39.2], [-3.37, 3.37, 38.3], [-1.47, 5.26, 38.3], [1.38, 4.31, 37.23], [0.43, 1.47, 36.25], [-1.47, 3.37, 36.25], [-0.52, 6.21, 35.2], [0.43, 3.36, 34.22], [-1.46, 1.47, 34.22], [-2.4, 4.3, 33.17], [0.45, 5.24, 32.22], [2.33, 3.36, 32.23], [-0.51, 2.4, 30.92], [0.38, 7.16, 30.22], [-1.47, 5.31, 30.22]], "largest_force_eV_per_A": 0.031}, "notes_on_the_results": {"warnings": ["r²SCAN all but closes SnO's gap, so its edges are less sure.", "The Fermi level has reached r²SCAN's own conduction band, whose carriers hold it back, so the barriers are less sure. The edges are read just behind the relaxed atoms.", "A negative barrier's size isn't reliable, since the edges were corrected after the charge had settled, and the k-mesh misses the band's extremum. It means that there is little or no barrier, and that the other is about the gap."]}, "run_times": ["structure search with the learned potential PET-MAD and D3 (58 atoms): 171 s on 16 vCPUs (AMD EPYC).", "r²SCAN+rVV10 potentials and edges of a bulk crystal in our DFT code (4 atoms): 7 s on 16 vCPUs (Intel Xeon).", "HSE06 band edges of a bulk crystal in our DFT code (4 atoms): 8 s on 16 vCPUs (AMD EPYC).", "r²SCAN+rVV10 relaxation of a slab in our DFT code, 7 runs (18 to 58 atoms): 35 to 214 s each on 16 vCPUs (AMD EPYC).", "r²SCAN+rVV10 single point of a slab in our DFT code, 7 runs (18 to 58 atoms): 22 to 229 s each on 16 vCPUs (AMD EPYC, Intel Xeon)."]}